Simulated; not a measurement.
{"formula": "PtZr6Cl15", "space_group": "Im-3m", "property": "magnetic ground state among collinear orders", "method": {"name": "r²SCAN+rVV10", "program": "dft", "known_error": "On oxides and halides that come out as metals without a U in our tests, it told rightly whether a magnet has a net moment or is an antiferromagnet in 25 of 44, and gave moments to 32 of 38 that have no magnetic order. Its competing phases and elements may have used any of our builds. Put on one zero, their energies agreed within 0.13 meV per atom in nine of ten, but about one magnetic run in fifty ended in another state."}, "notes": ["The moments are spins alone, and a site's is that within a sphere whose radius is about 0.4 of its atom's shortest bond.", "The values with spin–orbit coupling rest on a further run, with no atom moved and the spins started along c. All the others leave it out.", "The polarisation is averaged over about 0.1 eV.", "Without a U, r²SCAN+rVV10 can turn an insulating oxide or halide with moments into a metal.", "r²SCAN+rVV10 can give a metal moments that are too large, or that the real one lacks, and can choose the wrong order."], "caution": "Some of these results are doubtful; see the notes after them.", "values": {"magnetic_order": "ferromagnetic", "kind_of_order_is_decided_in_this_method": false, "net_moment_μB_per_formula_unit": 0.96, "magnetisation_T": 0.02, "site_moments_μB": {"Pt": 0.06, "Zr": 0.09}, "spin_polarisation_at_fermi_level_percent": 68, "with_spin_orbit": {"net_spin_moment_μB_per_formula_unit": 0.9}, "without_it_on_the_same_k_points": {"net_spin_moment_μB_per_formula_unit": 0.92}, "list_of_orders": [{"order": "parallel spins", "energy_meV_per_magnetic_atom": 0}, {"order": "no moments", "energy_meV_per_magnetic_atom": 1.5}]}, "structure": {"cell": {"a": 10.317}, "sites": [["Pt", "2a", 0, 0, 0], ["Zr", "12e", 0.2503, 0, 0], ["Cl", "6b", 0, 0.5, 0.5], ["Cl", "24h", 0, 0.2484, 0.2484]], "relaxed_in": "r²SCAN+rVV10", "starting_structure": "a guess, made by putting other elements into another crystal's structure, and relaxing or resizing it with learned potentials"}, "ground_state": {"method": "r²SCAN+rVV10", "program": "dft", "energy_above_hull_meV_per_atom": 6}, "notes_on_the_results": {"notes": ["By their coarse meshes of k-points, the list's energies can be several meV off.", "The magnetic order is undecided, since the lowest states are too close to rank with confidence. One of them has no moments, and the values are for another. The pairs that Cl bridges at over 140° are Zr–Cl–Zr at 5.15 Å (180°).", "No state is clearly lower than this one, of those found from eight collinear starts. The list's distances and energies, per Pt or Zr atom, are from rougher runs with fewer k-points, on the structure relaxed from parallel spins. With the full k-points, and relaxed only where that promised a gain, the best other state lies 1.9 meV per Pt or Zr atom higher. One rougher run, whose opposed spins are slight within the atomic spheres, ended 0.1 meV per Pt or Zr atom below parallel spins, and isn't counted among the other states.", "The ground state's Fermi level lies about 0.1 eV above a gap of about 1.1 eV, with 1 electron between them for every 22 atoms. The minority spin has a gap of 1.26 eV, with the Fermi level within 0.05 eV of its upper edge."]}}